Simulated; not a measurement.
{"series": "Adsorption of the dimethylaminosilanes on hydroxylated hexagonal La₂O₃(0001), with 10.0 OH per nm²", "what_changes": "the number of amino groups", "about": "These values are gathered from the members' own records, and the series may have further members that aren't given here. A pair of members is compared in the methods that have both. The methods disagree on it if two put it in opposite orders, each by more than any stated margin, and it's otherwise too close to tell if one is within that margin. Signs are counted likewise. A percentage is null where the mean size is within the margin. Agreement between methods doesn't show that they're right.", "quantities": [{"quantity": "adsorption energy, in eV", "methods_and_checks": ["Plane-wave PAW DFT, with one adsorbate in a periodic slab's cell. A learned potential proposed the poses, r²SCAN+rVV10 relaxed the best, and the other functionals took its lowest structure, which they relaxed again on metals and left as it was elsewhere, so another form may be lower in them. Each value is for the lowest structure found in which the adsorbate stays whole, counted from the clean slab and the free adsorbate, and is negative for binding. A member that reacted in every start, or in effect in its lowest structure, is missing. Reactions weren't searched for and no barrier was calculated, so a member with no remark on a lower product may be only metastable too. Members can also differ in their cell, as each one's coverage shows, and unlike surfaces in their slab's thickness and in how fully they're ended."], "members": [{"member": "SiH4", "note": "0.8 per nm²; Si bonded to the surface's O at 1.94 Å; counted from a metastable form of the clean slab; its class is unchecked against measurements", "r²SCAN+rVV10": -0.39, "rev-vdW-DF2": -0.25, "RPBE-D3": -0.23, "HSE06-D3": -0.56, "ωB97M-V": -0.38}, {"member": "SiH3(NMe2)", "note": "0.8 per nm²; Si bonded to the surface's O at 1.75 Å, hydrogen-bonded; counted from a metastable form of the clean slab; its class is unchecked against measurements", "r²SCAN+rVV10": -0.97, "rev-vdW-DF2": -0.76, "RPBE-D3": -0.74, "HSE06-D3": -1.19, "ωB97M-V": -0.9}, {"member": "SiH(NMe2)3", "note": "0.8 per nm²; Si bonded to the surface's O at 1.74 Å, hydrogen-bonded; counted from a metastable form of the clean slab; its class is unchecked against measurements", "r²SCAN+rVV10": -0.94, "rev-vdW-DF2": -0.68, "RPBE-D3": -0.79, "HSE06-D3": -1.21, "ωB97M-V": -0.88}], "agreement": {"margin": 0.05, "all methods": {"on_each_member's_sign": {"agree": 3, "disagree": 0}, "on_each_pair's_order": {"agree": 2, "disagree": 0, "too_close_to_tell": 1}}, "rev-vdW-DF2 against r²SCAN+rVV10": {"on_each_member's_sign": {"agree": 3, "disagree": 0}, "on_each_pair's_order": {"agree": 2, "disagree": 0, "too_close_to_tell": 1}, "mean_difference": 0.203, "mean_absolute_difference_as_percent_of_the_mean_size": 26.5, "mean_absolute_difference_in_changes_between_members_as_percent_of_their_mean_size": 20.7}, "RPBE-D3 against r²SCAN+rVV10": {"on_each_member's_sign": {"agree": 3, "disagree": 0}, "on_each_pair's_order": {"agree": 2, "disagree": 0, "too_close_to_tell": 1}, "mean_difference": 0.18, "mean_absolute_difference_as_percent_of_the_mean_size": 23.5, "mean_absolute_difference_in_changes_between_members_as_percent_of_their_mean_size": 13.8}, "HSE06-D3 against r²SCAN+rVV10": {"on_each_member's_sign": {"agree": 3, "disagree": 0}, "on_each_pair's_order": {"agree": 2, "disagree": 0, "too_close_to_tell": 1}, "mean_difference": -0.22, "mean_absolute_difference_as_percent_of_the_mean_size": 28.7, "mean_absolute_difference_in_changes_between_members_as_percent_of_their_mean_size": 17.2}, "ωB97M-V against r²SCAN+rVV10": {"on_each_member's_sign": {"agree": 3, "disagree": 0}, "on_each_pair's_order": {"agree": 2, "disagree": 0, "too_close_to_tell": 1}, "mean_difference": 0.0467, "mean_absolute_difference_as_percent_of_the_mean_size": 6.1, "mean_absolute_difference_in_changes_between_members_as_percent_of_their_mean_size": 10.3}}}]}